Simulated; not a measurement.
{"material": "P31c Si₃N₄(10-10) on P6₃mc AlN(11-20)", "family": "junctions of semiconductors and insulators", "design": {"substrate": "AlN", "film": "Si3N4 P31c", "fit": 1}, "method": "One abrupt interface between two stoichiometric slabs in vacuum, at 0 K, with the film strained to the substrate. Indices are on the axes of each space group's standard setting. Each crystal was relaxed beforehand in r²SCAN+rVV10 in VASP. The learned potential PET-MAD ranked its faces and endings, and with D3 chose the arrangement, and but for magnetic metals and some other magnets set the film's thinning and inner displacements and each slab's far face, which DFT holds as they are. r²SCAN+rVV10 in our DFT code (PAW, 480 eV, dipole correction) relaxed up to 6 Å on each side of the interface, and the same atoms of each slab alone, for up to three pairs of endings. The values are those of the pair with the highest work of separation less the cost of its two cuts, which is the potential's less what the bare slabs gain in DFT. Band edges are those of the unstrained bulk crystals in HSE06, plus any spin–orbit shift from r²SCAN in VASP, lined up by the atoms' potentials in each slab's middle, and followed to the interface along any field there.", "check_against_measurements": {"summary": "The valence offsets were compared with published measurements on 103 pairs, whatever face was measured, and the conduction offsets on 40, many of them derived from measured gaps. They were 0.91 and 0.93 eV off (root mean square). Half of the valence offsets were within 0.38 eV, but 19 missed by over 1 eV, and the worst by 3.9 eV. Sorted afterwards, those with a face that is said to be made neutral by a partly filled plane, or with a warning of a field, did no better than predicting no change, and those with a gap of over 6 eV were about 1.2 eV off. The work and the dipole are unchecked. About a fifth of the library was added after this comparison: most of its magnets, ordered alloys and semimetals, every crystal of over 24 atoms, and those with Pr, Nd or a noble gas.", "properties": {"valence offset": {"bar": "missed, with a mean error in a change of 0.92 eV, against a bar of 0.35 and 1.76 for predicting no change", "least_change_taken_as_resolved": "0.95 eV"}, "conduction offset": {"bar": "missed, with a mean error in a change of 0.70 eV, against a bar of 0.35 and 1.42 for predicting no change", "least_change_taken_as_resolved": "0.95 eV"}}}, "warnings": ["Only those faces of Si₃N₄ that have small cells were tried, so it may have one of lower energy.", "Nothing tests how far the two crystals would react in time, or whether this interface could be grown. Other faces, endings or oxygen contents can give very different values."], "caution": "Some of these results are doubtful; see the notes after them.", "substrate": {"formula": "AlN", "space_group": "P6_3mc", "lattice_lengths_A": [3.102, 3.102, 4.972], "face": "(11-20)", "cells_in_the_ending": 1, "outer_planes_before_relaxing": "Al₂N₂, Al₂N₂ at 1.6 Å", "on_the_relaxed_bare_face": "each element's outermost atom lies at a depth of 0.0 Å for N and 0.2 Å for Al", "hse06_gap_eV": 5.64, "r2scan_rvv10_gap_without_spin_orbit_coupling_eV": 4.88, "spin_orbit_coupling_included": false, "bare_ionisation_energy_eV": 6.85, "bare_electron_affinity_eV": 1.2}, "film": {"formula": "Si3N4", "space_group": "P31c", "lattice_lengths_A": [7.744, 7.744, 5.614], "face": "(10-10)", "cells_in_the_ending": 1, "outer_planes_before_relaxing": "N₂, Si₂N at 0.5 Å, Si at 1.1 Å, Si at 1.7 Å (the cut goes through a plane of N₄, and leaves it partly filled, with N₂)", "on_the_relaxed_bare_face": "each element's outermost atom lies at a depth of 0.0 Å for N and 0.7 Å for Si", "note": "The lattice lengths are the unstrained crystal's, and the bare levels the strained film's.", "hse06_gap_eV": 6.14, "r2scan_rvv10_gap_without_spin_orbit_coupling_eV": 5.31, "spin_orbit_coupling_included": false, "bare_ionisation_energy_eV": 8.23, "bare_electron_affinity_eV": 2.09}, "fit": "2 cells of Si₃N₄(10-10) on 3 of AlN(11-20), with [0001] along [1-100], in 80.1 Å² and 312 atoms; the film is strained by −3.7% and −4.3% in the plane and +2.6% along its normal", "values": {"valence_offset_eV": 0.7, "conduction_offset_eV": 1.2, "work_of_separation_J_per_m2": 2.46, "shortest_distance_across_A": 1.55, "interface_dipole_eV": 2.09, "alignment": "staggered (type II), with the lower conduction edge in AlN and the higher valence edge in Si₃N₄"}, "standard_errors": {"work_of_separation_J_per_m2": 0.17, "valence_offset_eV": 0.49, "conduction_offset_eV": 0.49, "interface_dipole_eV": 0.49, "shortest_distance_across_A": 0.06}, "definitions": {"valence_offset_eV": "The film's valence edge less the substrate's.", "conduction_offset_eV": "The film's conduction edge less the substrate's.", "work_of_separation_J_per_m2": "The energy to part the interface into two relaxed slabs, with the film still strained.", "shortest_distance_across_A": "The shortest distance between an atom of the substrate and one of the film.", "interface_dipole_eV": "How far joining raises the film's levels against the substrate's, from where a common vacuum level puts them.", "standard_errors": "Rough allowances for tied endings, a field in a slab, charge in r²SCAN's bands or a semimetal's gap on the k-mesh. They aren't statistical, and leave out the method's own error."}, "search": ["the learned potential PET-MAD, with D3's dispersion, relaxed 32 placings of 2 pairs of endings, and has a work of separation of 2.46 J/m² for this one", "AlN ends, before relaxing and in one cell of its face, in Al₂N₂, Al₂N₂ at 1.6 Å", "Si₃N₄ ends, before relaxing and in one cell of its face, in N₂, Si₂N at 0.5 Å, Si at 1.1 Å, Si at 1.7 Å (the cut goes through a plane of N₄, and leaves it partly filled, with N₂)"], "other_endings": ["in the same DFT with Si₃N₄ ending in Si, SiN at 0.7 Å, N₄ at 1.2 Å, Si at 1.7 Å (the cut goes through a plane of Si₂, and leaves it partly filled, with Si), which ranks 0.10 J/m² behind: valence offset +1.69 eV, conduction offset +2.18 eV, dipole +1.12 eV and work of separation 2.80 J/m², with a bare ionisation energy of 6.28 eV for Si₃N₄ and Si–N nearest across (its joined cell's furthest atom, of Si, moved 1.53 Å; less sure, for states deep in a bare slab's gap and a rearranged joined cell)", "another pair of endings ties with the first, in this ranking or in the potential's alone, so its values could have come first"], "bonding": "shortest distance across 1.55 Å (N–N, the film's atom first); contacts within 1.17 times their covalent radii and 0.7 Å of both atoms' shortest: N–N 1.2 per nm² at 1.55 Å, Si–N 3.7 per nm² at 1.75–1.87 Å, N–Al 6.2 per nm² at 1.81–1.83 Å, Si–Al 1.2 per nm² at 2.36 Å", "structure": {"cell_A": [[0.0, 5.372, 0.0], [-14.915, 0.0, 0.0], [0.0, 0.0, 53.76]], "symbols": "Al Al N N Al Al N N Al Al N N Al Al N N Al Al N N Al Al N N Al Al N N Al Al N N Al Al N N Al Al N N Al Al N N Al Al N N Al Al N N Al Al N N Al Al N N Al Al N N Al Al N N Al Al N N Al Al N N Al Al N N Al Al N N Al Al N N Al Al N N Al Al N N Al Al N N Al Al N N Al Al N N Al Al N N Al Al N N Al Al N N Al Al N N Al Al N N Al Al N N Al Al N N Al Al N N Al Al N N N N N Si Si Si Si N N N N N Si Si Si Si N N N N N Si Si Si Si N N N N N N Si Si Si Si N N N N N Si Si Si Si N N N N N Si Si Si Si N N N N N N Si Si Si Si N N N N N Si Si Si Si N N N N N Si Si Si Si N N N N N N Si Si Si Si N N N N N Si Si Si Si N N N N N Si Si Si Si N N N N N N Si Si Si Si N N N N N Si Si Si Si N N N N N Si Si Si Si N N N N N N Si Si Si Si N N N N N Si Si Si Si N N N N N Si Si Si Si N N N", "substrate_atoms": 144, "positions_from_the_learned_potential_A": [[-5.07, 0.73, 7.6], [-7.56, 4.64, 7.6], [-6.84, 0.9, 7.43], [-9.32, 4.48, 7.43], [-4.97, 3.57, 8.91], [-7.46, 1.8, 8.91], [-6.87, 3.58, 8.95], [-9.35, 1.79, 8.95], [-4.98, 0.89, 10.52], [-7.47, 4.48, 10.52], [-6.88, 0.91, 10.5], [-9.37, 4.47, 10.5], [-4.98, 3.58, 12.06], [-7.47, 1.79, 12.06], [-6.88, 3.58, 12.06], [-9.36, 1.79, 12.06], [-4.98, 0.9, 13.61], [-7.47, 4.48, 13.61], [-6.88, 0.9, 13.61], [-9.36, 4.48, 13.61], [-4.98, 3.58, 15.16], [-7.47, 1.79, 15.16], [-6.88, 3.58, 15.16], [-9.36, 1.79, 15.16], [-4.98, 0.9, 16.71], [-7.47, 4.48, 16.71], [-6.88, 0.9, 16.71], [-9.36, 4.48, 16.71], [-4.98, 3.58, 18.26], [-7.47, 1.79, 18.26], [-6.88, 3.58, 18.26], [-9.36, 1.79, 18.26], [-5.01, 0.89, 19.77], [-7.47, 4.47, 19.83], [-6.9, 0.9, 19.83], [-9.36, 4.47, 19.83], [-4.99, 3.57, 21.35], [-7.48, 1.79, 21.39], [-6.9, 3.59, 21.44], [-9.37, 1.78, 21.41], [-5.03, 0.87, 22.8], [-7.5, 4.48, 23.01], [-6.94, 0.91, 22.97], [-9.4, 4.44, 22.95], [-4.94, 3.56, 24.43], [-7.48, 1.78, 24.59], [-6.92, 3.6, 24.71], [-9.41, 1.81, 24.67], [-0.1, 0.73, 7.6], [-2.59, 4.64, 7.6], [-1.86, 0.9, 7.43], [-4.35, 4.48, 7.43], [-14.91, 3.57, 8.91], [-2.48, 1.8, 8.91], [-1.89, 3.58, 8.95], [-4.38, 1.79, 8.95], [-0.01, 0.89, 10.52], [-2.49, 4.48, 10.52], [-1.91, 0.91, 10.5], [-4.39, 4.47, 10.5], [-0.01, 3.58, 12.06], [-2.49, 1.79, 12.06], [-1.9, 3.58, 12.06], [-4.39, 1.79, 12.06], [-0.01, 0.9, 13.61], [-2.49, 4.48, 13.61], [-1.91, 0.9, 13.61], [-4.39, 4.48, 13.61], [-0.01, 3.58, 15.16], [-2.49, 1.79, 15.16], [-1.91, 3.58, 15.16], [-4.39, 1.79, 15.16], [-0.01, 0.9, 16.71], [-2.49, 4.48, 16.71], [-1.91, 0.9, 16.71], [-4.39, 4.48, 16.71], [-0.01, 3.58, 18.26], [-2.49, 1.79, 18.26], [-1.91, 3.58, 18.26], [-4.39, 1.79, 18.26], [-14.91, 0.89, 19.8], [-2.5, 4.48, 19.77], [-1.88, 0.87, 19.74], [-4.41, 4.48, 19.8], [-0.01, 3.56, 21.37], [-2.51, 1.79, 21.21], [-1.91, 3.56, 21.28], [-4.41, 1.79, 21.27], [-14.88, 0.82, 22.87], [-2.49, 4.49, 22.84], [-1.8, 0.83, 22.63], [-4.42, 4.49, 22.89], [-0.03, 3.54, 24.4], [-2.32, 1.89, 24.0], [-1.75, 3.56, 24.17], [-4.25, 1.85, 24.08], [-10.05, 0.73, 7.6], [-12.53, 4.64, 7.6], [-11.81, 0.9, 7.43], [-14.29, 4.48, 7.43], [-9.94, 3.57, 8.91], [-12.43, 1.8, 8.91], [-11.84, 3.58, 8.95], [-14.32, 1.79, 8.95], [-9.95, 0.89, 10.52], [-12.44, 4.48, 10.52], [-11.85, 0.91, 10.5], [-14.34, 4.47, 10.5], [-9.95, 3.58, 12.06], [-12.44, 1.79, 12.06], [-11.85, 3.58, 12.06], [-14.33, 1.79, 12.06], [-9.95, 0.9, 13.61], [-12.44, 4.48, 13.61], [-11.85, 0.9, 13.61], [-14.34, 4.48, 13.61], [-9.95, 3.58, 15.16], [-12.44, 1.79, 15.16], [-11.85, 3.58, 15.16], [-14.34, 1.79, 15.16], [-9.95, 0.9, 16.71], [-12.44, 4.48, 16.71], [-11.85, 0.9, 16.71], [-14.34, 4.48, 16.71], [-9.95, 3.58, 18.26], [-12.44, 1.79, 18.26], [-11.85, 3.58, 18.26], [-14.34, 1.79, 18.26], [-9.94, 0.89, 19.82], [-12.42, 4.48, 19.84], [-11.83, 0.9, 19.81], [-14.32, 4.47, 19.83], [-9.95, 3.58, 21.38], [-12.4, 1.81, 21.35], [-11.83, 3.6, 21.44], [-14.28, 1.79, 21.39], [-9.92, 0.89, 22.97], [-12.37, 4.51, 23.04], [-11.81, 0.93, 22.9], [-14.22, 4.44, 22.96], [-10.03, 3.59, 24.54], [-12.38, 1.83, 24.38], [-11.91, 3.59, 24.79], [-14.32, 1.71, 24.6], [-0.47, 4.73, 45.81], [-13.32, 2.58, 46.33], [-3.13, 3.44, 46.24], [-4.33, 2.51, 45.68], [-14.09, 3.72, 45.48], [-1.89, 3.72, 45.19], [-0.83, 0.64, 44.53], [-1.57, 2.2, 44.29], [-2.02, 4.92, 43.95], [-4.26, 1.75, 44.1], [-13.78, 3.53, 43.82], [-14.35, 0.75, 43.53], [-13.23, 1.99, 43.29], [-2.87, 1.96, 43.05], [-14.12, 4.68, 42.64], [-2.09, 4.66, 42.3], [-3.14, 3.37, 42.05], [-2.64, 0.81, 41.74], [-0.54, 4.3, 41.66], [-12.94, 2.21, 41.6], [-12.87, 4.91, 41.52], [-11.99, 3.53, 41.09], [-13.01, 0.91, 40.53], [-2.7, 0.91, 40.01], [-0.32, 4.62, 40.0], [-14.47, 0.75, 39.69], [-1.9, 4.9, 39.43], [-11.74, 3.6, 39.37], [-11.75, 0.91, 39.38], [-1.9, 2.22, 39.33], [-14.46, 3.43, 39.06], [-0.32, 1.94, 38.75], [-2.7, 3.6, 38.74], [-13.01, 3.6, 38.22], [-12.01, 0.89, 37.67], [-12.89, 2.25, 37.19], [-12.93, 4.92, 37.17], [-0.51, 1.62, 37.07], [-2.61, 3.49, 37.02], [-3.15, 0.77, 36.7], [-2.03, 2.0, 36.39], [-14.13, 1.99, 36.02], [-2.94, 4.68, 35.85], [-13.22, 4.68, 35.48], [-14.34, 3.46, 35.17], [-13.8, 0.8, 34.85], [-11.7, 4.31, 34.8], [-1.75, 2.24, 34.7], [-1.7, 4.94, 34.68], [-0.82, 3.58, 34.2], [-1.82, 0.91, 33.65], [-13.89, 0.91, 33.13], [-4.05, 4.62, 33.12], [-3.28, 0.75, 32.81], [-13.09, 4.9, 32.54], [-0.56, 3.6, 32.49], [-0.56, 0.91, 32.5], [-13.09, 2.22, 32.45], [-3.28, 3.43, 32.18], [-4.05, 1.94, 31.87], [-13.89, 3.6, 31.86], [-1.81, 3.6, 31.38], [-0.77, 0.91, 30.8], [-1.68, 2.25, 30.4], [-1.67, 4.92, 30.37], [-4.24, 1.54, 30.23], [-13.87, 3.5, 30.1], [-14.33, 0.78, 29.77], [-13.23, 2.03, 29.48], [-2.9, 2.0, 29.25], [-14.22, 4.67, 28.87], [-2.07, 4.73, 28.73], [-3.21, 3.52, 28.61], [-2.38, 0.9, 28.09], [-0.65, 4.54, 27.75], [-13.02, 2.25, 27.76], [-12.92, 4.87, 27.76], [-12.04, 3.54, 27.16], [-13.04, 0.85, 26.79], [-3.85, 1.64, 25.76], [-1.19, 0.59, 26.74], [-14.52, 0.82, 25.83], [-2.28, 0.96, 25.55], [-4.06, 3.41, 26.01], [-7.93, 4.73, 45.81], [-5.86, 2.58, 46.33], [-10.58, 3.44, 46.24], [-11.78, 2.51, 45.68], [-6.63, 3.72, 45.48], [-9.34, 3.72, 45.19], [-8.29, 0.64, 44.53], [-9.03, 2.2, 44.29], [-9.48, 4.92, 43.95], [-11.72, 1.75, 44.1], [-6.32, 3.53, 43.82], [-6.89, 0.75, 43.53], [-5.77, 1.99, 43.29], [-10.33, 1.96, 43.05], [-6.66, 4.68, 42.64], [-9.55, 4.66, 42.3], [-10.59, 3.37, 42.05], [-10.1, 0.81, 41.74], [-8.0, 4.3, 41.66], [-5.48, 2.21, 41.6], [-5.41, 4.91, 41.52], [-4.53, 3.53, 41.09], [-5.55, 0.91, 40.53], [-10.16, 0.91, 40.01], [-7.78, 4.62, 40.0], [-7.01, 0.75, 39.69], [-9.36, 4.9, 39.43], [-4.29, 3.6, 39.37], [-4.29, 0.91, 39.38], [-9.36, 2.22, 39.33], [-7.01, 3.43, 39.06], [-7.78, 1.94, 38.75], [-10.16, 3.6, 38.74], [-5.55, 3.6, 38.22], [-4.55, 0.89, 37.67], [-5.43, 2.25, 37.19], [-5.48, 4.92, 37.17], [-7.97, 1.62, 37.07], [-10.07, 3.49, 37.02], [-10.61, 0.77, 36.7], [-9.49, 2.0, 36.39], [-6.67, 1.99, 36.02], [-10.4, 4.68, 35.85], [-5.76, 4.68, 35.48], [-6.88, 3.46, 35.17], [-6.34, 0.8, 34.85], [-4.24, 4.31, 34.8], [-9.2, 2.24, 34.7], [-9.16, 4.94, 34.68], [-8.28, 3.58, 34.2], [-9.28, 0.91, 33.65], [-6.43, 0.91, 33.13], [-11.51, 4.62, 33.12], [-10.74, 0.75, 32.81], [-5.63, 4.9, 32.54], [-8.01, 3.6, 32.49], [-8.02, 0.91, 32.5], [-5.63, 2.22, 32.45], [-10.74, 3.43, 32.18], [-11.51, 1.94, 31.87], [-6.43, 3.6, 31.86], [-9.28, 3.6, 31.31], [-8.33, 0.87, 30.78], [-9.18, 2.24, 30.28], [-9.23, 4.89, 30.19], [-11.69, 1.67, 30.14], [-6.37, 3.45, 30.2], [-6.9, 0.71, 29.89], [-5.79, 1.94, 29.61], [-10.37, 1.99, 29.05], [-6.68, 4.63, 29.0], [-9.42, 4.66, 28.42], [-10.62, 3.44, 28.12], [-9.9, 0.86, 27.85], [-7.87, 4.19, 27.85], [-5.58, 2.31, 27.98], [-5.36, 5.0, 28.0], [-4.54, 3.61, 27.56], [-5.57, 0.95, 26.95], [-10.05, 0.83, 26.06], [-7.68, 4.56, 26.11], [-6.96, 0.73, 25.99], [-9.34, 4.68, 25.78], [-11.72, 0.95, 25.8]], "relaxed_positions_A": [[-5.07, 0.73, 7.6], [-7.56, 4.64, 7.6], [-6.84, 0.9, 7.43], [-9.32, 4.48, 7.43], [-4.97, 3.57, 8.91], [-7.46, 1.8, 8.91], [-6.87, 3.58, 8.95], [-9.35, 1.79, 8.95], [-4.98, 0.89, 10.52], [-7.47, 4.48, 10.52], [-6.88, 0.91, 10.5], [-9.37, 4.47, 10.5], [-4.98, 3.58, 12.06], [-7.47, 1.79, 12.06], [-6.88, 3.58, 12.06], [-9.36, 1.79, 12.06], [-4.98, 0.9, 13.61], [-7.47, 4.48, 13.61], [-6.88, 0.9, 13.61], [-9.36, 4.48, 13.61], [-4.98, 3.58, 15.16], [-7.47, 1.79, 15.16], [-6.88, 3.58, 15.16], [-9.36, 1.79, 15.16], [-4.98, 0.9, 16.71], [-7.47, 4.48, 16.71], [-6.88, 0.9, 16.71], [-9.36, 4.48, 16.71], [-4.98, 3.58, 18.26], [-7.47, 1.79, 18.26], [-6.88, 3.58, 18.26], [-9.36, 1.79, 18.26], [-5.01, 0.89, 19.78], [-7.46, 4.47, 19.84], [-6.9, 0.9, 19.84], [-9.36, 4.47, 19.82], [-4.98, 3.57, 21.37], [-7.48, 1.79, 21.41], [-6.89, 3.59, 21.45], [-9.36, 1.78, 21.42], [-5.02, 0.87, 22.85], [-7.49, 4.48, 23.04], [-6.93, 0.92, 23.01], [-9.38, 4.44, 22.96], [-4.94, 3.56, 24.48], [-7.48, 1.78, 24.64], [-6.93, 3.61, 24.76], [-9.41, 1.79, 24.71], [-0.1, 0.73, 7.6], [-2.59, 4.64, 7.6], [-1.86, 0.9, 7.43], [-4.35, 4.48, 7.43], [-14.91, 3.57, 8.91], [-2.48, 1.8, 8.91], [-1.89, 3.58, 8.95], [-4.38, 1.79, 8.95], [-0.01, 0.89, 10.52], [-2.49, 4.48, 10.52], [-1.91, 0.91, 10.5], [-4.39, 4.47, 10.5], [-0.01, 3.58, 12.06], [-2.49, 1.79, 12.06], [-1.9, 3.58, 12.06], [-4.39, 1.79, 12.06], [-0.01, 0.9, 13.61], [-2.49, 4.48, 13.61], [-1.91, 0.9, 13.61], [-4.39, 4.48, 13.61], [-0.01, 3.58, 15.16], [-2.49, 1.79, 15.16], [-1.91, 3.58, 15.16], [-4.39, 1.79, 15.16], [-0.01, 0.9, 16.71], [-2.49, 4.48, 16.71], [-1.91, 0.9, 16.71], [-4.39, 4.48, 16.71], [-0.01, 3.58, 18.26], [-2.49, 1.79, 18.26], [-1.91, 3.58, 18.26], [-4.39, 1.79, 18.26], [-14.91, 0.89, 19.82], [-2.5, 4.48, 19.79], [-1.89, 0.88, 19.75], [-4.41, 4.48, 19.81], [-0.02, 3.56, 21.37], [-2.51, 1.78, 21.25], [-1.92, 3.56, 21.29], [-4.41, 1.78, 21.3], [-14.88, 0.82, 22.9], [-2.49, 4.48, 22.88], [-1.81, 0.83, 22.68], [-4.42, 4.49, 22.92], [-0.0, 3.51, 24.38], [-2.31, 1.87, 24.06], [-1.73, 3.55, 24.21], [-4.25, 1.85, 24.13], [-10.05, 0.73, 7.6], [-12.53, 4.64, 7.6], [-11.81, 0.9, 7.43], [-14.29, 4.48, 7.43], [-9.94, 3.57, 8.91], [-12.43, 1.8, 8.91], [-11.84, 3.58, 8.95], [-14.32, 1.79, 8.95], [-9.95, 0.89, 10.52], [-12.44, 4.48, 10.52], [-11.85, 0.91, 10.5], [-14.34, 4.47, 10.5], [-9.95, 3.58, 12.06], [-12.44, 1.79, 12.06], [-11.85, 3.58, 12.06], [-14.33, 1.79, 12.06], [-9.95, 0.9, 13.61], [-12.44, 4.48, 13.61], [-11.85, 0.9, 13.61], [-14.34, 4.48, 13.61], [-9.95, 3.58, 15.16], [-12.44, 1.79, 15.16], [-11.85, 3.58, 15.16], [-14.34, 1.79, 15.16], [-9.95, 0.9, 16.71], [-12.44, 4.48, 16.71], [-11.85, 0.9, 16.71], [-14.34, 4.48, 16.71], [-9.95, 3.58, 18.26], [-12.44, 1.79, 18.26], [-11.85, 3.58, 18.26], [-14.34, 1.79, 18.26], [-9.94, 0.89, 19.83], [-12.42, 4.48, 19.82], [-11.83, 0.9, 19.8], [-14.32, 4.47, 19.83], [-9.94, 3.58, 21.38], [-12.4, 1.8, 21.35], [-11.82, 3.59, 21.38], [-14.29, 1.79, 21.4], [-9.93, 0.88, 23.0], [-12.38, 4.48, 22.97], [-11.81, 0.9, 22.89], [-14.24, 4.44, 22.93], [-10.05, 3.59, 24.53], [-12.37, 1.83, 24.39], [-11.89, 3.57, 24.51], [-14.31, 1.7, 24.64], [-0.46, 4.72, 45.94], [-13.31, 2.57, 46.46], [-3.11, 3.43, 46.37], [-4.31, 2.5, 45.81], [-14.08, 3.71, 45.62], [-1.87, 3.71, 45.33], [-0.81, 0.63, 44.67], [-1.56, 2.19, 44.42], [-2.0, 4.91, 44.08], [-4.25, 1.74, 44.23], [-13.77, 3.52, 43.95], [-14.34, 0.74, 43.67], [-13.21, 1.98, 43.42], [-2.86, 1.95, 43.18], [-14.11, 4.67, 42.77], [-2.08, 4.65, 42.43], [-3.12, 3.36, 42.18], [-2.63, 0.8, 41.87], [-0.52, 4.29, 41.79], [-12.93, 2.2, 41.73], [-12.85, 4.9, 41.65], [-11.98, 3.52, 41.22], [-12.99, 0.9, 40.66], [-2.69, 0.9, 40.14], [-0.31, 4.61, 40.13], [-14.45, 0.74, 39.82], [-1.89, 4.89, 39.56], [-11.73, 3.59, 39.51], [-11.73, 0.9, 39.51], [-1.89, 2.21, 39.46], [-14.45, 3.42, 39.2], [-0.31, 1.93, 38.89], [-2.69, 3.59, 38.87], [-12.99, 3.59, 38.35], [-12.0, 0.88, 37.8], [-12.87, 2.24, 37.32], [-12.92, 4.91, 37.3], [-0.49, 1.61, 37.2], [-2.59, 3.48, 37.15], [-3.14, 0.76, 36.83], [-2.01, 1.99, 36.53], [-14.11, 1.98, 36.15], [-2.93, 4.67, 35.98], [-13.2, 4.67, 35.61], [-14.32, 3.45, 35.3], [-13.78, 0.79, 34.98], [-11.68, 4.3, 34.93], [-1.73, 2.23, 34.83], [-1.69, 4.93, 34.81], [-0.81, 3.57, 34.33], [-1.81, 0.9, 33.78], [-13.88, 0.9, 33.26], [-4.04, 4.61, 33.25], [-3.26, 0.74, 32.94], [-13.07, 4.89, 32.68], [-0.54, 3.59, 32.62], [-0.54, 0.9, 32.63], [-13.07, 2.21, 32.58], [-3.26, 3.42, 32.31], [-4.04, 1.93, 32.0], [-13.87, 3.59, 31.99], [-1.8, 3.59, 31.51], [-0.79, 0.9, 30.94], [-1.66, 2.25, 30.5], [-1.68, 4.91, 30.49], [-4.21, 1.54, 30.34], [-13.85, 3.49, 30.23], [-14.33, 0.75, 29.93], [-13.23, 1.99, 29.65], [-2.89, 2.01, 29.35], [-14.25, 4.67, 29.01], [-2.07, 4.74, 28.84], [-3.2, 3.53, 28.7], [-2.36, 0.91, 28.18], [-0.65, 4.55, 27.86], [-13.02, 2.22, 27.93], [-12.93, 4.91, 27.89], [-12.06, 3.55, 27.57], [-13.04, 0.87, 26.87], [-3.87, 1.63, 25.82], [-1.2, 0.58, 26.81], [-14.54, 0.85, 25.93], [-2.3, 0.96, 25.63], [-4.1, 3.38, 26.08], [-7.92, 4.72, 45.94], [-5.85, 2.57, 46.46], [-10.57, 3.43, 46.37], [-11.77, 2.5, 45.81], [-6.62, 3.71, 45.62], [-9.33, 3.71, 45.33], [-8.27, 0.63, 44.67], [-9.02, 2.19, 44.42], [-9.46, 4.91, 44.08], [-11.7, 1.74, 44.23], [-6.31, 3.52, 43.95], [-6.88, 0.74, 43.67], [-5.75, 1.98, 43.42], [-10.31, 1.95, 43.18], [-6.65, 4.67, 42.77], [-9.54, 4.65, 42.43], [-10.58, 3.36, 42.18], [-10.09, 0.8, 41.87], [-7.98, 4.29, 41.79], [-5.47, 2.2, 41.73], [-5.4, 4.9, 41.65], [-4.52, 3.52, 41.22], [-5.53, 0.9, 40.66], [-10.15, 0.9, 40.14], [-7.77, 4.61, 40.13], [-6.99, 0.74, 39.82], [-9.35, 4.89, 39.56], [-4.27, 3.59, 39.51], [-4.27, 0.9, 39.51], [-9.34, 2.21, 39.46], [-6.99, 3.42, 39.2], [-7.77, 1.93, 38.89], [-10.14, 3.59, 38.87], [-5.53, 3.59, 38.35], [-4.54, 0.88, 37.8], [-5.41, 2.24, 37.32], [-5.46, 4.91, 37.3], [-7.95, 1.61, 37.2], [-10.05, 3.48, 37.15], [-10.6, 0.76, 36.83], [-9.47, 1.99, 36.53], [-6.65, 1.98, 36.15], [-10.38, 4.67, 35.98], [-5.74, 4.67, 35.61], [-6.87, 3.45, 35.3], [-6.32, 0.79, 34.98], [-4.22, 4.3, 34.93], [-9.19, 2.23, 34.83], [-9.14, 4.93, 34.81], [-8.27, 3.57, 34.33], [-9.26, 0.9, 33.78], [-6.42, 0.9, 33.26], [-11.5, 4.61, 33.25], [-10.72, 0.74, 32.94], [-5.62, 4.89, 32.68], [-8.0, 3.59, 32.62], [-8.0, 0.9, 32.63], [-5.62, 2.21, 32.58], [-10.72, 3.42, 32.31], [-11.5, 1.93, 32.0], [-6.42, 3.59, 31.99], [-9.26, 3.59, 31.44], [-8.29, 0.85, 30.91], [-9.15, 2.22, 30.42], [-9.2, 4.88, 30.32], [-11.67, 1.64, 30.27], [-6.36, 3.44, 30.31], [-6.89, 0.7, 29.99], [-5.77, 1.94, 29.72], [-10.34, 1.95, 29.2], [-6.66, 4.61, 29.1], [-9.39, 4.68, 28.56], [-10.59, 3.45, 28.34], [-9.9, 0.85, 27.94], [-7.87, 4.2, 27.93], [-5.57, 2.29, 28.08], [-5.37, 5.0, 28.07], [-4.54, 3.61, 27.65], [-5.59, 0.95, 27.03], [-10.06, 0.82, 26.12], [-7.7, 4.56, 26.18], [-6.98, 0.74, 26.06], [-9.38, 4.66, 25.83], [-11.73, 0.99, 25.86]], "largest_force_eV_per_A": 0.027}, "notes_on_the_results": {"warnings": ["Si₃N₄'s bare levels, and so the dipole, are those of its partly filled plane, and may be far from a real surface's. So may the line-up, where the crystals hardly bond.", "The joined cell has rearranged, moving an atom of N in Si₃N₄ by 2.5 Å, and another search could end elsewhere.", "Alone, the slab of Si₃N₄ has rearranged, moving an atom of N by 1.2 Å. Its bare levels are that slab's, and the work is measured against it."]}, "run_times": ["structure search with the learned potential PET-MAD and D3 (312 atoms): 1,023 s on 16 vCPUs (Intel Xeon).", "r²SCAN+rVV10 potentials and edges of a bulk crystal in our DFT code, 2 runs (4 to 28 atoms): 4 to 8 s each on 16 vCPUs (AMD EPYC).", "HSE06 band edges of a bulk crystal in our DFT code, 2 runs (4 to 28 atoms): 8 to 12 s each on 16 vCPUs (AMD EPYC, Intel Xeon).", "r²SCAN+rVV10 relaxation of a slab in our DFT code, 5 runs (144 to 312 atoms): 120 to 1,695 s each on 16 vCPUs (AMD EPYC, Intel Xeon).", "r²SCAN+rVV10 single point of a slab in our DFT code, 5 runs (144 to 312 atoms): 38 to 513 s each on 16 vCPUs (AMD EPYC, Intel Xeon)."]}